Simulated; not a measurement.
{"reaction": "RhCp(CO)2 + CH3SH → Rh(CH3S)(CO)2 + CpH", "what": "Protolysis in the gas: the CH3S of CH3SH takes the place of Cp on Rh, and that leaves with its H.", "abbreviations": {"CpH": "cyclopentadiene, C5H6", "Cp": "cyclopentadienyl, C5H5"}, "about": "One reaction of two uncharged molecules in the gas. The first is a precursor for atomic layer or chemical vapour deposition, a fragment of one or the product of its earlier exchanges, and the other a co-reactant, etchant, by-product or radical that it may meet. Such reactions run where doses overlap, and are only analogues of those on a surface. The reaction was listed by rule, so the same pair may react faster in another way, and its molecules may never have been made. Each is taken as a monomer, though some, such as BH3 and many of Al's, dimerise. Formulas show which atoms are joined, and no multiple bonds.", "method": {"program": "PySCF 2.15.1, in Gaussian basis sets with density fitting. Elements beyond Kr have scalar-relativistic core potentials, and lighter ones no relativity.", "search": "The learned potential OrbMol-v2 searched each molecule's shapes, conformers and spins. It sought the path from random guesses with the bonds half made, and by drawing the free molecules together, and followed each saddle down on both sides. Isomers of one complex are taken to interconvert freely.", "structures": "The lowest few forms of each molecule and the lowest path's saddles were relaxed in ωB97X-D3(BJ), in def2-TZVP with def2-SVP on C and H. So were that path's intermediates, and the reactants' complex and the deepest one where the potential binds them by over 34 kJ/mol, in one whole spin. That functional also gave the harmonic vibrations (by finite differences), the dipoles, the Mayer bond orders and the Hirshfeld charges, whose free atoms are spherical, spin-restricted Hartree–Fock ones.", "energies": "Single points on those structures in def2-TZVPD, with no counterpoise correction. ωB97M-V is the main method, and each molecule has the spin that is lowest in it. Open shells are unrestricted, and so is a singlet saddle, pair's complex or molecule with a partly filled d shell, where ωB97X-D3(BJ) finds that lower. Those states were tested for stability only in that functional, from which the others start. The d⁰ molecules of Cr, Ru and Os were tested too, unless a doubt says otherwise, but are taken as open shells only where all four functionals prefer that by 8 kJ/mol or more, since exact exchange favours it. Other singlet molecules are restricted and untested. r²SCAN has no exact exchange, and usually puts barriers too low. Spin–orbit coupling is left out, but for the levels of free O, OH and halogen atoms, which are from separate first-order PBE0 runs in our DFT code.", "CCSD(T)": "On restricted Hartree–Fock orbitals with a frozen core, in def2-TZVPP, plus MP2's change on going to def2-QZVPP. It isn't extrapolated to a complete basis. Transition metals' outer s and p shells, and the d shells of Ga to Br and In to I, are correlated in these valence bases with no counterpoise correction, which overbinds their saddles and complexes (by up to 26 kJ/mol, or 39%, in a few tests in MP2).", "thermal_terms": "Ideal gases at 1 bar, of rigid rotors with unscaled harmonic vibrations, each in one conformer. The entropy of modes under about 100 cm⁻¹ is damped by Grimme's formula. All the methods share these terms.", "rates": "Transition-state theory from the free reactants over each saddle, with Eckart's tunnelling. That is in series with their meeting, as hard spheres 5 Å across, and with the products' parting, by detailed balance with such a meeting (or for a single product, with its falling apart at kT/h). They're forward rates, in the limit of high pressure, with any complex in a steady state. An error of 10 kJ/mol changes one eightfold at 300 °C. The shared entropies' error can be tenfold too, and isn't in the spread."}, "known_errors": ["Against measurements on small molecules, ωB97M-V missed three of our five marks. Its reaction enthalpies are off by 7 kJ/mol on average (8%) in 27 cases with no transition metal, which passed, and by 20 (24%) in 14 with one, which missed. Its 16 rates of abstraction are off threefold on average, which passed. Its 12 other rates are off twentyfold, and their changes between like cases by 106%, which missed. The worst are its only two of transition metals: Ti(NMe2)4 with NH3 is ten million times too slow, for no known reason, and Fe(CO)4 with H2, which changes spin, 20,000 times too fast. Its 20 activation energies are off by 7 kJ/mol (42%), which missed. In that order CCSD(T), which lacks that Ti case, is off by 6%, 16%, elevenfold, eightfold and 21%. Four more cases have no calculated rate. Nearly all the rates are of silanes and germanes, and none is of Mo, W, Ru, Rh or Ir, nor of an exchange between centres, a silylation, an addition to an oxo or a transfer of O.", "In 47 random cases with a rate, most of them small, a separate search from other random starts gave one over ten times higher in 1 (2%), by 300,000 times, and over ten times lower in 2.", "DFT refines only the potential's lowest saddle for a stage, unless that fails. "], "molecules": {"RhCp(CO)2": {"spin": "singlet", "reacting_bonds": ["Rh–C 2.23 Å, order 0.39; summed over that group's 5 donor atoms, 1.68"], "charges_e": ["Rh +0.21"], "dipole_D": 2.34, "symmetry_number": 1}, "CH3SH": {"spin": "singlet", "reacting_bonds": ["H–S 1.34 Å, order 0.98"], "dipole_D": 1.59, "symmetry_number": 1}, "Rh(CH3S)(CO)2": {"spin": "singlet", "reacting_bonds": ["Rh–S 2.26 Å, order 0.79"], "charges_e": ["Rh +0.16"], "dipole_D": 2.48, "symmetry_number": 1}, "CpH": {"spin": "singlet", "reacting_bonds": ["H–C 1.11 Å, order 0.92"], "dipole_D": 0.49, "symmetry_number": 2}}, "reaction_enthalpy_at_298_K_kJ_mol": {"ωB97M-V": 103.1, "PW6B95-D3(BJ)": 102.5, "PBE0-D3(BJ)": 99.6, "r²SCAN-D4": 100.1, "CCSD(T)": 108.4, "range": "8.8 kJ/mol, 9% of their mean size", "signs": "agree"}, "of_which_zero_point_kJ_mol": 2.3, "reaction_entropy_at_298_K_J_mol_K": -1.7, "ωB97M-V_reaction_free_energy_at_1_bar_kJ_mol": {"100 °C": 103.7, "200 °C": 103.8, "300 °C": 104.1, "400 °C": 104.4}, "paths": [{"whole_spin": "singlet", "tries": 128, "path": "The lowest found. A lower one may exist.", "stages": [{"saddle_between": "the reactants' complex and the products' complex, by descents in DFT", "imaginary_mode_cm-1": "930i", "enthalpy_over_the_free_reactants_at_298_K_kJ_mol": {"ωB97M-V": 76.3, "PW6B95-D3(BJ)": 70.8, "PBE0-D3(BJ)": 48.0, "r²SCAN-D4": 42.7, "range": "33.6 kJ/mol, 57% of their mean size", "signs": "agree"}, "of_which_zero_point_kJ_mol": -5.1, "entropy_at_298_K_J_mol_K": -174.4, "parting": ["Rh–C 2.35 Å, order 0.34; summed over that group's 5 donor atoms, 0.60", "H–S 1.68 Å, order 0.43"], "forming": ["Rh–S 2.34 Å, order 0.68", "H–C 1.34 Å, order 0.48"], "charge_on_the_first_reactants_atoms_e": 0.0, "structure_Å": "Rh 0.00 0.00 0.00; C 1.40 -0.04 1.88; H 1.29 0.99 2.23; C 2.58 -0.52 1.28; H 3.37 0.09 0.84; C 2.57 -1.95 1.35; H 3.46 -2.57 1.22; C 1.42 -2.32 2.17; H 1.13 -3.34 2.42; C 0.69 -1.19 2.45; H -0.25 -1.14 3.00; C -0.71 1.55 0.81; O -1.13 2.49 1.29; C -1.18 0.09 -1.41; O -1.91 0.15 -2.29; C 2.12 -1.22 -2.15; H 2.91 -0.74 -1.54; H 2.56 -2.03 -2.75; H 1.69 -0.46 -2.82; S 0.84 -1.90 -1.08; H 1.89 -2.14 0.21"}], "lowest_complexes_found": [{"what": "the products' complex", "enthalpy_over_the_free_reactants_at_298_K_kJ_mol": {"ωB97M-V": 18.2, "PW6B95-D3(BJ)": 21.7, "PBE0-D3(BJ)": 11.7, "r²SCAN-D4": 6.2, "range": "15.5 kJ/mol, 107% of their mean size", "signs": "agree"}, "entropy_at_298_K_J_mol_K": -164.6, "parting": ["Rh–C 2.34 Å, order 0.34; summed over that group's 5 donor atoms, 0.72", "H–S 4.94 Å, order 0.00"], "forming": ["Rh–S 2.31 Å, order 0.82", "H–C 1.10 Å, order 0.92"], "charge_on_the_first_reactants_atoms_e": 0.19}]}], "rates": {"°C": [100, 200, 300, 400], "log10_rate_constant_cm3_per_molecule_and_s": {"ωB97M-V": [-26.3, -23.9, -22.3, -21.1], "PW6B95-D3(BJ)": [-25.5, -23.3, -21.8, -20.7], "PBE0-D3(BJ)": [-23.6, -21.0, -19.7, -19.0], "r²SCAN-D4": [-23.6, -20.7, -19.3, -18.6], "range": [2.7, 3.2, 3.0, 2.5]}, "ωB97M-V_log10_chance_per_collision": [-16.8, -14.5, -12.9, -11.8], "ωB97M-V_limited_at_300_°C_by": "a saddle", "ωB97M-V_tunnelling_factor_at_the_highest_saddle": [1.0, 1.0, 1.0, 1.0]}, "doubts": ["Some of these results are doubtful; see the notes after them."], "notes_on_the_results": {"doubts": ["On the potential the singlet saddle's descent towards the reactants stops in a strained form, about 53 kJ/mol over them. The way between the two wasn't sought, so the barrier may be higher."]}, "run_times": ["search over shapes, conformers and spins, with the learned potential OrbMol-v2, 4 runs (6 to 15 atoms): 18 to 73 s each on 4 vCPUs (AMD EPYC, Intel Xeon).", "ωB97X-D3(BJ) relaxations and vibrations, and single points in four functionals, in PySCF, 2 runs (10 to 15 atoms): 1,157 to 1,182 s each on 8 vCPUs (AMD EPYC).", "ωB97X-D3(BJ) relaxations and vibrations, and single points in four functionals, in PySCF, 2 runs (6 to 11 atoms): 39 to 154 s each on 4 vCPUs (AMD EPYC).", "search for a reaction's path, with the learned potential OrbMol-v2, 2 runs (21 atoms): 426 to 773 s each on 16 vCPUs (AMD EPYC, Intel Xeon).", "ωB97X-D3(BJ) saddle search and vibrations, and single points in four functionals, in PySCF (21 atoms): 3,410 s on 16 vCPUs (AMD EPYC).", "ωB97X-D3(BJ) relaxation of a complex, its vibrations, and single points in four functionals, in PySCF (21 atoms): 2,405 s on 16 vCPUs (AMD EPYC).", "CCSD(T) in a triple-zeta basis, and MP2 in that and a quadruple-zeta one, in PySCF (15 atoms): 4,717 s on 32 vCPUs (Intel Xeon).", "CCSD(T) in a triple-zeta basis, and MP2 in that and a quadruple-zeta one, in PySCF (6 atoms): 28 s on 4 vCPUs (AMD EPYC).", "CCSD(T) in a triple-zeta basis, and MP2 in that and a quadruple-zeta one, in PySCF (10 atoms): 1,629 s on 16 vCPUs (AMD EPYC).", "CCSD(T) in a triple-zeta basis, and MP2 in that and a quadruple-zeta one, in PySCF (11 atoms): 295 s on 8 vCPUs (AMD EPYC)."]}